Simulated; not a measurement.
{"series": "Reactions of Pt(acac)2 in the gas: oxidative addition", "what_changes": "the other molecule", "about": "These values are gathered from the members' own records, and the series may have further members that aren't given here. A pair of members is compared in the methods that have both. The methods disagree on it if two put it in opposite orders, each by more than any stated margin, and it's otherwise too close to tell if one is within that margin. Signs are counted likewise. A percentage is null where the mean size is within the margin. Agreement between methods doesn't show that they're right.", "quantities": [{"quantity": "the reaction's enthalpy at 298 K, in kJ/mol", "methods_and_checks": ["Single points in def2-TZVPD in PySCF, on ωB97X-D3(BJ) structures (or in a few cases ωB97X-V's) that the learned potential OrbMol-v2 proposed, with harmonic thermal terms. Each is one reaction of free molecules in the gas, which was listed by rule, and the pair may react faster in another way. Against measurements on small molecules, ωB97M-V missed three of our five marks. Its reaction enthalpies are off by 7 kJ/mol on average (8%) in 27 cases with no transition metal, which passed, and by 20 (24%) in 14 with one, which missed. Its 16 rates of abstraction are off threefold on average, which passed. Its 12 other rates are off twentyfold, and their changes between like cases by 106%, which missed. The worst are its only two of transition metals: Ti(NMe2)4 with NH3 is ten million times too slow, for no known reason, and Fe(CO)4 with H2, which changes spin, 20,000 times too fast. Its 20 activation energies are off by 7 kJ/mol (42%), which missed. In that order CCSD(T), which lacks that Ti case, is off by 6%, 16%, elevenfold, eightfold and 21%. Four more cases have no calculated rate. Nearly all the rates are of silanes and germanes, and none is of Mo, W, Ru, Rh or Ir, nor of an exchange between centres, a silylation, an addition to an oxo or a transfer of O."], "members": [{"member": "Pt(acac)2 + CH3CH2I → Pt(C2H5)(acac)2I (acac is acetylacetonate, C5H7O2)", "note": "Its own record has doubts.", "ωB97M-V": -27.4, "PW6B95-D3(BJ)": -24.4, "PBE0-D3(BJ)": -35.6, "r²SCAN-D4": -58.1}, {"member": "Pt(acac)2 + CH3OH → PtH(CH3O)(acac)2 (acac is acetylacetonate, C5H7O2)", "note": "Its own record has doubts.", "ωB97M-V": 99.5, "PW6B95-D3(BJ)": 104.8, "PBE0-D3(BJ)": 93.5, "r²SCAN-D4": 60.5}, {"member": "Pt(acac)2 + CH4 → PtH(acac)2(CH3) (acac is acetylacetonate, C5H7O2)", "note": "Its own record has doubts.", "ωB97M-V": 66.6, "PW6B95-D3(BJ)": 77.0, "PBE0-D3(BJ)": 61.1, "r²SCAN-D4": 43.5}, {"member": "Pt(acac)2 + H2 → PtH2(acac)2 (acac is acetylacetonate, C5H7O2)", "ωB97M-V": 9.4, "PW6B95-D3(BJ)": 19.6, "PBE0-D3(BJ)": 3.2, "r²SCAN-D4": -10.1}, {"member": "Pt(acac)2 + H2O → PtH(acac)2(OH) (acac is acetylacetonate, C5H7O2)", "note": "Its own record has doubts.", "ωB97M-V": 108.5, "PW6B95-D3(BJ)": 114.0, "PBE0-D3(BJ)": 103.4, "r²SCAN-D4": 72.8}, {"member": "Pt(acac)2 + HCl → PtH(acac)2Cl (acac is acetylacetonate, C5H7O2)", "note": "Its own record has doubts.", "ωB97M-V": 23.2, "PW6B95-D3(BJ)": 26.5, "PBE0-D3(BJ)": 13.7, "r²SCAN-D4": -10.2}, {"member": "Pt(acac)2 + N2H4 → Pt(acac)2(NH2)2 (acac is acetylacetonate, C5H7O2)", "note": "Its own record has doubts.", "ωB97M-V": -7.3, "PW6B95-D3(BJ)": -1.2, "PBE0-D3(BJ)": -11.9, "r²SCAN-D4": -51.2}, {"member": "Pt(acac)2 + NH3 → PtH(acac)2(NH2) (acac is acetylacetonate, C5H7O2)", "note": "Its own record has doubts.", "ωB97M-V": 96.5, "PW6B95-D3(BJ)": 104.0, "PBE0-D3(BJ)": 90.3, "r²SCAN-D4": 65.5}, {"member": "Pt(acac)2 + Si2H6 → Pt(SiH3)2(acac)2 (acac is acetylacetonate, C5H7O2)", "note": "Its own record has doubts.", "ωB97M-V": -89.8, "PW6B95-D3(BJ)": -77.1, "PBE0-D3(BJ)": -85.5, "r²SCAN-D4": -102.7}, {"member": "Pt(acac)2 + SiH4 → PtH(SiH3)(acac)2 (acac is acetylacetonate, C5H7O2)", "note": "Its own record has doubts.", "ωB97M-V": -31.1, "PW6B95-D3(BJ)": -22.7, "PBE0-D3(BJ)": -38.6, "r²SCAN-D4": -53.8}], "agreement": {"margin": 4.0, "all methods": {"on_each_member's_sign": {"agree": 7, "disagree": 2, "too_close_to_tell": 1}, "on_each_pair's_order": {"agree": 41, "disagree": 0, "too_close_to_tell": 4}}, "PW6B95-D3(BJ) against ωB97M-V": {"on_each_member's_sign": {"agree": 9, "disagree": 0, "too_close_to_tell": 1}, "on_each_pair's_order": {"agree": 43, "disagree": 0, "too_close_to_tell": 2}, "mean_difference": 7.24, "mean_absolute_difference_as_percent_of_the_mean_size": 12.9, "mean_absolute_difference_in_changes_between_members_as_percent_of_their_mean_size": 4.8}, "PBE0-D3(BJ) against ωB97M-V": {"on_each_member's_sign": {"agree": 9, "disagree": 0, "too_close_to_tell": 1}, "on_each_pair's_order": {"agree": 43, "disagree": 0, "too_close_to_tell": 2}, "mean_difference": -5.45, "mean_absolute_difference_as_percent_of_the_mean_size": 11.3, "mean_absolute_difference_in_changes_between_members_as_percent_of_their_mean_size": 4.6}, "r²SCAN-D4 against ωB97M-V": {"on_each_member's_sign": {"agree": 8, "disagree": 2}, "on_each_pair's_order": {"agree": 41, "disagree": 0, "too_close_to_tell": 4}, "mean_difference": -29.2, "mean_absolute_difference_as_percent_of_the_mean_size": 52.2, "mean_absolute_difference_in_changes_between_members_as_percent_of_their_mean_size": 14.4}}}, {"quantity": "the enthalpy of the fastest path's highest saddle over the free reactants at 298 K, in kJ/mol", "methods_and_checks": ["Single points in def2-TZVPD in PySCF, on ωB97X-D3(BJ) structures (or in a few cases ωB97X-V's) that the learned potential OrbMol-v2 proposed, with harmonic thermal terms. Each is one reaction of free molecules in the gas, which was listed by rule, and the pair may react faster in another way. Against measurements on small molecules, ωB97M-V missed three of our five marks. Its reaction enthalpies are off by 7 kJ/mol on average (8%) in 27 cases with no transition metal, which passed, and by 20 (24%) in 14 with one, which missed. Its 16 rates of abstraction are off threefold on average, which passed. Its 12 other rates are off twentyfold, and their changes between like cases by 106%, which missed. The worst are its only two of transition metals: Ti(NMe2)4 with NH3 is ten million times too slow, for no known reason, and Fe(CO)4 with H2, which changes spin, 20,000 times too fast. Its 20 activation energies are off by 7 kJ/mol (42%), which missed. In that order CCSD(T), which lacks that Ti case, is off by 6%, 16%, elevenfold, eightfold and 21%. Four more cases have no calculated rate. Nearly all the rates are of silanes and germanes, and none is of Mo, W, Ru, Rh or Ir, nor of an exchange between centres, a silylation, an addition to an oxo or a transfer of O."], "members": [{"member": "Pt(acac)2 + CH3CH2I → Pt(C2H5)(acac)2I (acac is acetylacetonate, C5H7O2)", "note": "Its own record has doubts.", "ωB97M-V": 173.8, "PW6B95-D3(BJ)": 166.2, "PBE0-D3(BJ)": 169.8, "r²SCAN-D4": 160.3}, {"member": "Pt(acac)2 + CH3OH → PtH(CH3O)(acac)2 (acac is acetylacetonate, C5H7O2)", "note": "Its own record has doubts.", "ωB97M-V": 194.7, "PW6B95-D3(BJ)": 198.9, "PBE0-D3(BJ)": 189.3, "r²SCAN-D4": 161.1}, {"member": "Pt(acac)2 + CH4 → PtH(acac)2(CH3) (acac is acetylacetonate, C5H7O2)", "note": "Its own record has doubts.", "ωB97M-V": 156.8, "PBE0-D3(BJ)": 160.4, "r²SCAN-D4": 162.1}, {"member": "Pt(acac)2 + H2O → PtH(acac)2(OH) (acac is acetylacetonate, C5H7O2)", "note": "Its own record has doubts.", "ωB97M-V": 200.3, "PW6B95-D3(BJ)": 204.3, "PBE0-D3(BJ)": 195.0, "r²SCAN-D4": 169.8}, {"member": "Pt(acac)2 + HCl → PtH(acac)2Cl (acac is acetylacetonate, C5H7O2)", "note": "Its own record has doubts.", "ωB97M-V": 281.8, "PBE0-D3(BJ)": 265.9, "r²SCAN-D4": 238.6}, {"member": "Pt(acac)2 + N2H4 → Pt(acac)2(NH2)2 (acac is acetylacetonate, C5H7O2)", "note": "Its own record has doubts.", "ωB97M-V": 240.3, "PW6B95-D3(BJ)": 230.9, "PBE0-D3(BJ)": 231.0, "r²SCAN-D4": 196.9}, {"member": "Pt(acac)2 + NH3 → PtH(acac)2(NH2) (acac is acetylacetonate, C5H7O2)", "note": "Its own record has doubts.", "ωB97M-V": 170.1, "PBE0-D3(BJ)": 162.9, "r²SCAN-D4": 145.5}, {"member": "Pt(acac)2 + Si2H6 → Pt(SiH3)2(acac)2 (acac is acetylacetonate, C5H7O2)", "note": "Its own record has doubts.", "ωB97M-V": 102.5, "PW6B95-D3(BJ)": 101.6, "PBE0-D3(BJ)": 100.6, "r²SCAN-D4": 91.2}, {"member": "Pt(acac)2 + SiH4 → PtH(SiH3)(acac)2 (acac is acetylacetonate, C5H7O2)", "note": "Its own record has doubts.", "ωB97M-V": 109.3, "PW6B95-D3(BJ)": 110.8, "PBE0-D3(BJ)": 105.0, "r²SCAN-D4": 101.8}], "agreement": {"margin": 4.0, "all methods": {"on_each_member's_sign": {"agree": 9, "disagree": 0}, "on_each_pair's_order": {"agree": 31, "disagree": 1, "too_close_to_tell": 4}}, "PBE0-D3(BJ) against ωB97M-V": {"on_each_member's_sign": {"agree": 9, "disagree": 0}, "on_each_pair's_order": {"agree": 34, "disagree": 0, "too_close_to_tell": 2}, "mean_difference": -5.52, "mean_absolute_difference_as_percent_of_the_mean_size": 3.5, "mean_absolute_difference_in_changes_between_members_as_percent_of_their_mean_size": 8.8}, "r²SCAN-D4 against ωB97M-V": {"on_each_member's_sign": {"agree": 9, "disagree": 0}, "on_each_pair's_order": {"agree": 31, "disagree": 1, "too_close_to_tell": 4}, "mean_difference": -22.5, "mean_absolute_difference_as_percent_of_the_mean_size": 13.1, "mean_absolute_difference_in_changes_between_members_as_percent_of_their_mean_size": 29.8}, "PW6B95-D3(BJ) against ωB97M-V": {"on_each_member's_sign": {"agree": 6, "disagree": 0}, "on_each_pair's_order": {"agree": 15, "disagree": 0}, "mean_difference": -1.37, "mean_absolute_difference_as_percent_of_the_mean_size": 2.7, "mean_absolute_difference_in_changes_between_members_as_percent_of_their_mean_size": 10.7}}}]}